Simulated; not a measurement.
{"series": "On α-AlF₃(01-12) at its fivefold site, one Al atom takes one PEt₃ after another", "what_changes": "their number", "about": "These values are gathered from the members' own records, and the series may have further members that aren't given here. A pair of members is compared in the methods that have both. The methods disagree on it if two put it in opposite orders, each by more than any stated margin, and it's otherwise too close to tell if one is within that margin. Signs are counted likewise. A percentage is null where the mean size is within the margin. Agreement between methods doesn't show that they're right.", "quantities": [{"quantity": "the energy of the whole removal from this site, in eV", "methods_and_checks": ["A model of a step in thermal atomic layer etching. Materials and reagents are varied systematically, so this pair needn't be a known or workable etch. Each value is the energy of its equation's right side less the left, so a large positive one is a very unfavourable step. What isn't in square brackets is a gas. Each gas is the one written molecule, though some would condense or form dimers, as those of Al and Ga do strongly. Plane-wave PAW DFT, with no zero-point terms. Learned potentials proposed the structures, r²SCAN+rVV10 converged them, and any other method is a single point on those. RPBE has no dispersion term, so can put a state that dispersion binds, as it does a large adsorbed molecule, far too high. This sort of step hasn't been checked against measurements on surfaces. With two or more ligands on the atom, one search alone can miss a far lower form. "], "members": [{"member": "1", "note": "[surface] + PEt₃ → [vacancy] + AlF₃(PEt₃). In r²SCAN+rVV10 the vacancy can heal by 0.7 eV.", "r²SCAN+rVV10": 3.9, "HSE06-D3(BJ)": 3.45, "rev-vdW-DF2": 3.15, "RPBE": 1.88, "ωB97M-V": 3.82}, {"member": "2", "note": "[surface] + 2 PEt₃ → [vacancy] + AlF₃(PEt₃)₂. In r²SCAN+rVV10 the vacancy can heal by 0.7 eV.", "r²SCAN+rVV10": 3.22, "HSE06-D3(BJ)": 2.81, "rev-vdW-DF2": 2.58, "RPBE": 1.69, "ωB97M-V": 3.19}], "agreement": {"margin": 0.03, "all methods but RPBE": {"on_each_member's_sign": {"agree": 2, "disagree": 0}, "on_each_pair's_order": {"agree": 1, "disagree": 0}}, "all methods": {"on_each_member's_sign": {"agree": 2, "disagree": 0}, "on_each_pair's_order": {"agree": 1, "disagree": 0}}, "HSE06-D3(BJ) against r²SCAN+rVV10": {"on_each_member's_sign": {"agree": 2, "disagree": 0}, "on_each_pair's_order": {"agree": 1, "disagree": 0}, "mean_difference": -0.43, "mean_absolute_difference_as_percent_of_the_mean_size": 12.1, "mean_absolute_difference_in_changes_between_members_as_percent_of_their_mean_size": 5.9}, "rev-vdW-DF2 against r²SCAN+rVV10": {"on_each_member's_sign": {"agree": 2, "disagree": 0}, "on_each_pair's_order": {"agree": 1, "disagree": 0}, "mean_difference": -0.695, "mean_absolute_difference_as_percent_of_the_mean_size": 19.5, "mean_absolute_difference_in_changes_between_members_as_percent_of_their_mean_size": 16.2}, "ωB97M-V against r²SCAN+rVV10": {"on_each_member's_sign": {"agree": 2, "disagree": 0}, "on_each_pair's_order": {"agree": 1, "disagree": 0}, "mean_difference": -0.055, "mean_absolute_difference_as_percent_of_the_mean_size": 1.5, "mean_absolute_difference_in_changes_between_members_as_percent_of_their_mean_size": 7.4}, "RPBE against r²SCAN+rVV10": {"on_each_member's_sign": {"agree": 2, "disagree": 0}, "on_each_pair's_order": {"agree": 1, "disagree": 0}, "mean_difference": -1.78, "mean_absolute_difference_as_percent_of_the_mean_size": 49.9, "mean_absolute_difference_in_changes_between_members_as_percent_of_their_mean_size": 72.1}}}, {"quantity": "the energy of the whole removal from the bulk crystal, in eV", "methods_and_checks": ["A model of a step in thermal atomic layer etching. Materials and reagents are varied systematically, so this pair needn't be a known or workable etch. Each value is the energy of its equation's right side less the left, so a large positive one is a very unfavourable step. What isn't in square brackets is a gas. Each gas is the one written molecule, though some would condense or form dimers, as those of Al and Ga do strongly. Plane-wave PAW DFT, with no zero-point terms. Learned potentials proposed the structures, r²SCAN+rVV10 converged them, and any other method is a single point on those. RPBE has no dispersion term, so can put a state that dispersion binds, as it does a large adsorbed molecule, far too high. This sort of step hasn't been checked against measurements on surfaces. With two or more ligands on the atom, one search alone can miss a far lower form. "], "members": [{"member": "1", "note": "[Al's share of the crystal] + PEt₃ → AlF₃(PEt₃).", "r²SCAN+rVV10": 1.64, "HSE06-D3(BJ)": 1.36, "rev-vdW-DF2": 1.23, "RPBE": 0.46, "ωB97M-V": 1.61}, {"member": "2", "note": "[Al's share of the crystal] + 2 PEt₃ → AlF₃(PEt₃)₂.", "r²SCAN+rVV10": 0.96, "HSE06-D3(BJ)": 0.71, "rev-vdW-DF2": 0.65, "RPBE": 0.27, "ωB97M-V": 0.98}], "agreement": {"margin": 0.03, "all methods but RPBE": {"on_each_member's_sign": {"agree": 2, "disagree": 0}, "on_each_pair's_order": {"agree": 1, "disagree": 0}}, "all methods": {"on_each_member's_sign": {"agree": 2, "disagree": 0}, "on_each_pair's_order": {"agree": 1, "disagree": 0}}, "HSE06-D3(BJ) against r²SCAN+rVV10": {"on_each_member's_sign": {"agree": 2, "disagree": 0}, "on_each_pair's_order": {"agree": 1, "disagree": 0}, "mean_difference": -0.265, "mean_absolute_difference_as_percent_of_the_mean_size": 20.4, "mean_absolute_difference_in_changes_between_members_as_percent_of_their_mean_size": 4.4}, "rev-vdW-DF2 against r²SCAN+rVV10": {"on_each_member's_sign": {"agree": 2, "disagree": 0}, "on_each_pair's_order": {"agree": 1, "disagree": 0}, "mean_difference": -0.36, "mean_absolute_difference_as_percent_of_the_mean_size": 27.7, "mean_absolute_difference_in_changes_between_members_as_percent_of_their_mean_size": 14.7}, "ωB97M-V against r²SCAN+rVV10": {"on_each_member's_sign": {"agree": 2, "disagree": 0}, "on_each_pair's_order": {"agree": 1, "disagree": 0}, "mean_difference": -0.005, "mean_absolute_difference_as_percent_of_the_mean_size": 1.9, "mean_absolute_difference_in_changes_between_members_as_percent_of_their_mean_size": 7.4}, "RPBE against r²SCAN+rVV10": {"on_each_member's_sign": {"agree": 2, "disagree": 0}, "on_each_pair's_order": {"agree": 1, "disagree": 0}, "mean_difference": -0.935, "mean_absolute_difference_as_percent_of_the_mean_size": 71.9, "mean_absolute_difference_in_changes_between_members_as_percent_of_their_mean_size": 72.1}}}]}